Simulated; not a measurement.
{"film": "amorphous In–Zn oxide (In:Zn = 1:2)", "defect": "one F in place of an O", "series": "F atoms in place of O in amorphous In–Zn oxide (In:Zn = 1:2), from site to site", "method": "Plane-wave PAW DFT in our DFT code, at the one k-point (¼, ¼, ¼) and at the film's own fixed lattice. r²SCAN found the structures, with the middle of a smooth cutoff at 330 eV in the searches and then at 540 eV. HSE06, DD-PBE0 and HISS are single points at those structures, at 510 eV. DD-PBE0 has 1/ε∞ = 0.249 of exact exchange, by the film's calculated ε∞, and HISS is a double range-separated hybrid. An even number of electrons was relaxed without spin, and then tested for a lower magnetic state in r²SCAN, but not in the hybrids. \"HSE06, relaxed\" is no single point, but has each structure converged again in HSE06. At each charge DFT relaxed starting structures about the site. Where a first round of those gave a form of the wanted sort, with an even number of electrons, a learned potential proposed more. The lowest form of that sort was taken, which needn't be the lowest in the cell. Where hops were searched, it then settled, step by step, into any lower minimum that it reaches with its charge kept, either over less than 0.2 eV or, if that minimum is no hop away, by a way no higher than its lowest hop. The film wasn't annealed about it. At +1 it's the ion F⁻ at the chosen O's site, or within 2.5 Å of it. At −1, r²SCAN searched for a form that traps two further electrons on metals, of which one lies within 4.2 Å of that site or of the ion. Where there is none, or the level (+1/−1) lies over the conduction edge, it's a shallow donor as far as this search shows, and any such trap is at most metastable. Its starts had the ion at or beside its site, so that form and level are for an ion that has had no time to diffuse away. Parting into a neutral vacancy and a distant ion is often lower, and is estimated apart, where both were calculated. That adds the vacancy's formation energy to that of the added ion that is its cell's lowest in r²SCAN, with no interaction or barrier. Charge 0 wasn't searched, since all three traps of one electron that we tested gave it to the band in a larger cell. A hop moves the defect by over 1.5 Å, or changes which anions are bonded to each other. It keeps its charge all the way, and in r²SCAN has a barrier back of at least 0.15 eV. Ways on which the charge leaves for a band weren't aimed at, and don't count. A move of under 2.5 Å counts only if the ion both loses a metal and gains one. Changing places with an O was hardly searched. A hop may only cross the void that it's in, and leaving that can take several times as much, so the lowest doesn't show how mobile it is. Its hops were aimed at places between the film's atoms. Most leave its own site vacant, though an O may move in. Those by way of a second vacancy, which may be far lower, weren't searched. A hop's barrier is r²SCAN's highest saddle over the start, with no zero-point energy or correction for images. Where it has several, those within 0.1 eV of that one were tested too, and some lower ones, as where its prefactor is large. Its rate adds the waiting time over any of them that lengthens the wait by a quarter or more in some method. An untested one may still be the slowest. A rate is along that one way, and counts no time in any minimum but the start. A hop's end may fall further. A single hop may be undone, so these aren't the activation energies of diffusion. Climbing-image nudged elastic bands (NEBs) ran towards the likeliest neighbouring minima. A saddle was sought at each hump, and any that converged was relaxed down both sides, until saddles, or NEBs with no hump, joined the two ends, or a few rounds had run. The lowest hops found are given, with each sort of end in turn. Rates are from harmonic transition-state theory with quantum modes and no thermal expansion, times Skodje and Truhlar's tunnelling factor for a parabolic barrier. A prefactor is one saddle's rate divided by exp(−barrier/kT), so it includes the zero-point energy, which the barrier leaves out. Every method's rate has r²SCAN's prefactor, in which any other mode within 15 cm⁻¹ of zero counts as 15. The modes are the whole cell's, at the lower cutoff. Structures and charges are r²SCAN's. A way that was still unjoined after a few rounds of NEBs was dropped, unless those put it under every joined hop, in which case more were run. In, Ga and Zn count as bonded to O, F or N within 2.65, 2.35 and 2.5 Å, and to Cl within 0.35 more. Two anions are bonded within 2.1 Å, or 2.3 with Cl. A metal's count of O leaves out an added O₂. Its bond to O is broken or made if it passes that length by 0.15 Å on both sides.", "film's_making": "The film is modelled by 7 cubic, periodic and stoichiometric cells of 156 atoms, with no surface and no hydrogen of their own. A learned potential cooled each from a melt, at 10 K/ps from 1,900 to 700 K, at no pressure. 1 more of this film's cells was dropped for beginning to crystallise. r²SCAN relaxed the cells to zero pressure, though a cube keeps a shear stress of about 1 GPa, and aged them: it put a vacancy (neutral, and +2) or a proton at each O, or a hydride beside each metal atom, relaxed, undid that and relaxed again, and kept any form that was over 0.04 eV lower with no O–O or metal–metal bond. A wider search can still find lower ones. A sputtered or ALD film isn't made so, and its structure may differ.", "known_errors": "At 14 sites of seven such defects in two compositions, r²SCAN's search was repeated with about twice the starts and paths. Two, of F and Cl in an O's place, found lower starts and hadn't ended. Of the others' 14 lowest barriers, eight stayed within 0.05 eV, and six fell, by 3 to 23%, so a lower hop is often missed. Converged again in cells four times as large, in r²SCAN at the lower cutoff, 13 barriers moved by 0.06 eV (root mean square; 4% of their mean), and one of them by about 20%. Another, which moves 26 atoms, didn't converge there. At the same structures, 94 r²SCAN barriers, none of them O₂'s, differed in VASP by 0.05 eV (root mean square; 4% of their mean), and the oxide ion's by 9%. Against the RPA at the same structures, 131 barriers of F, Cl, N₂ and the oxide ion differed by 8% in r²SCAN, 4% in HSE06, 5% in DD-PBE0 and 14% in HISS (root mean squares, over their mean of 1.3 eV). These defects' prefactors weren't tested, and nor was the harmonic approximation.", "lab_check": "We know of no measured barrier or rate that is surely this defect's, so these values are unchecked.", "cell": {"atoms": "In24 Zn48 O84", "side_Å": 12.44, "film's_density_g/cm³": 6.17}, "site": "cell 7, site 140 (InZn2), an O that was chosen at random, apart from its cell's others, though its defect then led to a lower form of the cell", "charges": [{"charge": "+1", "start": {"it_is": "a fluoride ion", "its_anions": [{"atom": "F", "its_metals_(and_how_many_O_each_has)": "Zn at 1.97 Å (3 O), Zn at 2.01 Å (3 O), In at 2.29 Å (4 O)", "Bader_charge_e": -0.79}]}, "search": "18 relaxations at neighbouring places, 11 NEBs and 9 saddles, some of which may be the same", "hops": [{"hop": "F moves to another place", "its_move_Å": 3.24, "its_metals": {"kept": "none", "lost": "InZn2", "gained": "InZn"}, "from_its_site_at_the_start_and_the_end_Å": [0.1, 3.4], "an_O_ends_within_1_Å_of_where_it_was": false, "saddles_on_the_way": 1, "film's_change": {"furthest_move": "F by 3.24 Å", "move_over_0.5_Å": "1 F, 3 O and 1 Zn", "bonds_broken": "2 In–O", "bonds_made": "1 In–O and 1 Zn–O"}, "saddle": {"its_unstable_mode_moves_most": "F", "its_anions": [{"atom": "F", "its_metals_(and_how_many_O_each_has)": "Zn at 1.90 Å (3 O), Zn at 1.93 Å (3 O)", "Bader_charge_e": -0.79}], "atoms_within_3.5_Å_of_the_moving_F_xyz": "F 0.00 0.00 0.00; Zn 0.93 0.55 -1.57; Zn -1.47 0.40 1.18; O -0.27 1.37 2.25; O -0.54 -0.32 -2.61; O 2.53 0.90 0.36; O -1.99 -1.41 1.44; In 1.17 2.38 1.21; O 2.04 -1.08 -1.78; Zn -1.57 -2.95 0.35; In 0.49 -2.37 -2.45; Zn 3.33 -0.85 -0.37", "imaginary_wavenumber_cm⁻¹": 66}, "end": {"it_is": "a fluoride ion", "its_anions": [{"atom": "F", "its_metals_(and_how_many_O_each_has)": "Zn at 2.08 Å (3 O), In at 2.12 Å (5 O)", "Bader_charge_e": -0.8}]}, "end_over_the_start_eV": {"r²SCAN": 0.05, "HSE06": 0.04, "DD-PBE0": 0.04, "HISS": 0.04, "HSE06, relaxed": 0.04}, "barrier_eV": {"r²SCAN": 0.46, "HSE06": 0.39, "DD-PBE0": 0.39, "HISS": 0.28, "HSE06, relaxed": 0.4}, "barrier's_range_across_methods": {"eV": 0.17, "percent_of_their_mean": 45}, "zero-point_change_eV": 0.04, "rates": {"100 °C": {"prefactor_THz": 0.7, "log10_of_the_rate_per_second": {"r²SCAN": 5.7, "HSE06": 6.6, "DD-PBE0": 6.5, "HISS": 8.0, "HSE06, relaxed": 6.4}, "range_in_decades": 2.3}, "250 °C": {"prefactor_THz": 0.87, "log10_of_the_rate_per_second": {"r²SCAN": 7.5, "HSE06": 8.2, "DD-PBE0": 8.1, "HISS": 9.2, "HSE06, relaxed": 8.1}, "range_in_decades": 1.7}, "400 °C": {"prefactor_THz": 0.95, "log10_of_the_rate_per_second": {"r²SCAN": 8.6, "HSE06": 9.0, "DD-PBE0": 9.0, "HISS": 9.9, "HSE06, relaxed": 9.0}, "range_in_decades": 1.3}}}], "barriers_of_the_other_hops_that_were_found,_in_r²SCAN_at_the_lower_cutoff_eV": [0.73, 1.86, 2.09], "notes": ["r²SCAN's search also met a minimum 0.15 eV under the start, with the defect 4.0 Å away and 6 of the atoms moved by over 0.5 Å."]}], "note_on_the_runs": "A run of rough relaxations has up to four, with the time of all and the steps of the longest.", "run_times": ["rough r²SCAN relaxations of a search, in our DFT code, 20 runs (156 atoms): 237 to 2,565 s each on 4 vCPUs (AMD EPYC, Intel Xeon).", "rough r²SCAN bands, with their saddles and descents, in our DFT code, 38 runs (156 atoms): 153 to 5,240 s each on 4 vCPUs (AMD EPYC, Intel Xeon).", "r²SCAN saddle search and single point, in our DFT code (156 atoms): 178 s on 8 vCPUs (AMD EPYC).", "single points in HSE06, DD-PBE0, HISS, with the search for lower states, in our DFT code, 2 runs (156 atoms): 42 to 52 s each on one H100.", "HSE06 saddle search and single point, in our DFT code (156 atoms): 25 s on one H100.", "r²SCAN relaxation and single point, in our DFT code (156 atoms): 318 s on 8 vCPUs (Intel Xeon).", "HSE06 relaxation and single point, in our DFT code (156 atoms): 29 s on one H100.", "the whole cell's rough r²SCAN force constants, by finite differences, in our DFT code, 2 runs (156 atoms): 158 to 173 s each on one H100."]}